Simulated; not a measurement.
{"property": "binding of a point defect to a dislocation", "host": "Ta", "host_structure": "bcc", "dislocation": "⟨100⟩ edge dislocation", "burgers_vector": "⟨100⟩, 3.28 Å long", "line": "⟨011⟩", "glide_plane": "{011}", "defect": "Ge in place of Ta", "series": ["Substitutes for Ta, and its vacancy, at the ⟨100⟩ edge dislocation in Ta, by defect", "Ge in place of Ta at the dislocations of Ta, by dislocation", "Substitutional Ge at the ⟨100⟩ edge dislocation in bcc elements, by host"], "definition": "The defect's energy in the perfect crystal less that at its best place found at the core, each over the same cell without it, so that a positive value means attraction. The defect is defined by the atoms added and removed, and may take any shape.", "cell": "A periodic cell of 408 atoms, 9.3 Å long along the line, has two straight dislocations of opposite sign. Each lies 19 Å from the nearest other, and the cell was strained to cancel its mean normal stresses across the line, which leaves shear stresses of up to 0.1 GPa. One dislocation takes the defect.", "method": "Plane-wave PAW DFT in our DFT code, at 0 K, with no vibrations or spin–orbit coupling. Every run has a cutoff of 330 eV (the middle of its fade, and below the program's default for many elements), with our DFT code's larger frozen core for Ta, and Gaussian smearing of 0.25 eV. PBEsol relaxed the structures, at its own lattice. The values in r²SCAN and RPBE are single points on those, scaled to each one's own volume. Each supercell's energy follows our DFT code's search for lower electronic states, magnetic ones included. The reference is a perfect supercell of 252 atoms with the same length along the line. Forces are under 0.02 eV/Å, with the atoms over 11 Å across the line from the defect held, on a 1×1×2 k-mesh that is shifted by a quarter step. Half-shifted meshes of 2×2×7 and 3×3×7 in the two cells, run from the same moments with no new search, change PBEsol's binding by +0.01 eV, which is added to each method's value. They also decide between places within 0.08 eV.", "search": "At the core the learned potential PET-MAD made 47 relaxations, from unlike sites and from random leaps. DFT relaxed 4 structures: the lowest of those and some sites picked for their strain or bonding. The perfect crystal was searched likewise, with 1 in DFT.", "known_errors": "This kind of calculation narrowly missed its check against measurements. r²SCAN gave 9 of 13 bindings within a factor of 1.5 (median error 18%), while H in Al, N in Fe, O in Ta and Ag in Al were 36 to 70% too weak. Differences between like cases had 13 of 16 signs right, but a median error of 53%, where 50% was allowed. That covers only the hosts Al, Fe, Ni, Cu, Ag, Ta and W. In a test with embedded-atom potentials, this cell bound a vacancy 25% more strongly in W and 1% more strongly in Fe than a cell over twice as wide. In 5 DFT repeats, a line at least half as long again changed the binding by 0.015 eV (3%) on average. In 11 random cases, a search twice as wide and from another seed changed none by over 0.03 eV (3%). On nine bindings in Al, Cu, Mo and W, eight of them in smaller cells, r²SCAN in VASP differed by 0.012 eV (2%) on average, and by at most 0.035 eV (9%). On 27 in Al, Nb and Ta it differed by 0.029 eV (4%) on average, and most for Fe, whose moments differed too: by 0.12 eV (14%) in Ta, and by 0.23 eV in Nb, where our DFT code found no binding. In 58 tests of r²SCAN, PBEsol and RPBE on small cells, these settings gave forces within 0.5% of those at 600 eV with the default cores.", "binding_energy_eV": {"PBEsol": 1.84, "r²SCAN": 1.94, "RPBE": 1.77}, "agreement": "All find attraction. They span 0.17 eV, or 9% of their mean size.", "by_place": {"about": "PBEsol's binding at each unlike place that it relaxed, on the relaxations' mesh, plus the finer meshes' change of the best place's binding. So the other rows can be 0.1 eV off.", "columns": ["x from the core's middle (Å)", "y", "the clean site's volume (% over the crystal's)", "nearest atoms", "binding (eV)"], "rows": [[0.4, -1.2, -9.6, "11 Ta at 2.64–3.13 Å", 1.84], [-1.2, -1.2, -3.0, "11 Ta at 2.62–3.15 Å", 1.77], [0.5, 2.0, 23.6, "9 Ta at 2.63–3.11 Å", 0.08], [-13.6, -0.2, 0.0, "14 Ta at 2.83–3.32 Å", -0.02, "between the dislocations"]]}, "structures_in_PBEsol": {"about": "Of the main states. Atoms are given in Å from the guest, with z along the line, and at the core y normal to {011}. The crystal's nearest neighbours are 2.84 Å apart. A Löwdin charge depends on its basis, and suits only a comparison of the two places.", "clean_core": {"atoms_unlike_the_crystal's_by_common_neighbour_analysis_in_4.64_ang_of_line": {"other": 10}}, "at_the_core": {"ang_from_the_core's_middle": 1.3, "side": "the extra half-plane's (compressed)", "clean_site's_Voronoi_volume_percent_over_the_crystal's": -9.6, "nearest_atoms": "11 Ta at 2.64–3.13 Å", "ang_off_its_site": 0.09, "host_atoms_that_moved_over_0.3_bonds": 0, "Lowdin_charge_e": -0.41, "moment_added_to_the_cell_muB": 0.0, "atoms": ["Ge 0.00 0.00 0.00", "Ta 1.58 -2.11 0.00", "Ta -1.59 -2.11 0.00", "Ta 0.05 2.65 -0.01", "Ta -1.38 0.32 -2.26", "Ta -1.38 0.32 2.26", "Ta 1.32 0.42 2.29", "Ta 1.32 0.42 -2.30", "Ta 2.75 0.55 0.00", "Ta -2.77 0.55 0.00", "Ta 0.00 -2.11 2.31", "Ta 0.00 -2.11 -2.31"]}, "in_the_perfect_crystal": {"nearest_atoms": "14 Ta at 2.85–3.28 Å", "ang_off_its_site": 0.0, "host_atoms_that_moved_over_0.3_bonds": 0, "Lowdin_charge_e": -0.45, "moment_added_to_the_cell_muB": 0.0, "atoms": ["Ge 0.00 0.00 0.00", "Ta 1.65 2.32 0.00", "Ta -1.65 -2.32 0.00", "Ta 1.64 0.00 -2.33", "Ta -1.64 0.00 2.33", "Ta 1.64 0.00 2.33", "Ta -1.64 0.00 -2.33", "Ta 1.64 -2.33 0.00", "Ta -1.65 2.33 0.00", "Ta 3.27 0.00 0.00", "Ta -3.28 0.00 0.00", "Ta 0.00 2.32 2.32", "Ta 0.00 -2.32 -2.32", "Ta 0.00 2.32 -2.32", "Ta 0.00 -2.32 2.32"]}}, "run_times": ["PBEsol relaxation of the host alone in the dipole's cell, with a search for lower electronic states, in our DFT code (408 atoms): 94 s on one H100.", "a search of a defect's sites and shapes, with the learned potential PET-MAD, 2 runs (252 to 408 atoms): 84 to 240 s each on 16 vCPUs (AMD EPYC).", "PBEsol relaxation of the defect in the dipole's cell, with a search for lower electronic states, in our DFT code, 4 runs (408 atoms): 84 to 93 s each on one H100.", "PBEsol single point of the host alone in the dipole's cell, on a finer mesh, in our DFT code (408 atoms): 31 s on one H100.", "PBEsol single point of the defect in the dipole's cell, on a finer mesh, in our DFT code, 2 runs (408 atoms): 31 to 32 s each on one H100.", "r²SCAN single point of the defect in the dipole's cell, with a search for lower electronic states, in our DFT code (408 atoms): 127 s on one H100.", "r²SCAN single point of the host alone in the dipole's cell, with a search for lower electronic states, in our DFT code (408 atoms): 131 s on one H100.", "RPBE single point of the defect in the dipole's cell, with a search for lower electronic states, in our DFT code (408 atoms): 74 s on one H100.", "RPBE single point of the host alone in the dipole's cell, with a search for lower electronic states, in our DFT code (408 atoms): 87 s on one H100.", "PBEsol relaxation of the host alone in the perfect supercell, with a search for lower electronic states, in our DFT code (252 atoms): 33 s on one H100.", "PBEsol relaxation of the defect in the perfect supercell, with a search for lower electronic states, in our DFT code (252 atoms): 49 s on one H100.", "PBEsol single point of the host alone in the perfect supercell, on a finer mesh, in our DFT code (252 atoms): 27 s on one H100.", "PBEsol single point of the defect in the perfect supercell, on a finer mesh, in our DFT code (252 atoms): 26 s on one H100.", "r²SCAN single point of the defect in the perfect supercell, with a search for lower electronic states, in our DFT code (252 atoms): 60 s on one H100.", "r²SCAN single point of the host alone in the perfect supercell, with a search for lower electronic states, in our DFT code (252 atoms): 57 s on one H100.", "RPBE single point of the defect in the perfect supercell, with a search for lower electronic states, in our DFT code (252 atoms): 34 s on one H100.", "RPBE single point of the host alone in the perfect supercell, with a search for lower electronic states, in our DFT code (252 atoms): 38 s on one H100."]}